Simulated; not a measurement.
{"material": "Fm-3m Mg₂Si(110) on I-42d AgInTe₂(110)", "family": "junctions of semiconductors and insulators", "design": {"substrate": "AgInTe2", "film": "Mg2Si", "fit": 1}, "method": "One abrupt interface between two stoichiometric slabs in vacuum, at 0 K, with the film strained to the substrate. Indices are on the axes of each space group's standard setting. Each crystal was relaxed beforehand in r²SCAN+rVV10 in VASP. The learned potential PET-MAD ranked its faces and endings, and with D3 chose the arrangement, and but for magnetic metals and some other magnets set the film's thinning and inner displacements and each slab's far face, which DFT holds as they are. r²SCAN+rVV10 in our DFT code (PAW, 480 eV, dipole correction) relaxed up to 6 Å on each side of the interface, and the same atoms of each slab alone, for up to three pairs of endings. The values are those of the pair with the highest work of separation less the cost of its two cuts, which is the potential's less what the bare slabs gain in DFT. Band edges are those of the unstrained bulk crystals in HSE06, plus any spin–orbit shift from r²SCAN in VASP, lined up by the atoms' potentials in each slab's middle, and followed to the interface along any field there.", "check_against_measurements": {"summary": "The valence offsets were compared with published measurements on 103 pairs, whatever face was measured, and the conduction offsets on 40, many of them derived from measured gaps. They were 0.91 and 0.93 eV off (root mean square). Half of the valence offsets were within 0.38 eV, but 19 missed by over 1 eV, and the worst by 3.9 eV. Sorted afterwards, those with a face that is said to be made neutral by a partly filled plane, or with a warning of a field, did no better than predicting no change, and those with a gap of over 6 eV were about 1.2 eV off. The work and the dipole are unchecked. About a fifth of the library was added after this comparison: most of its magnets, ordered alloys and semimetals, every crystal of over 24 atoms, and those with Pr, Nd or a noble gas.", "properties": {"valence offset": {"bar": "missed, with a mean error in a change of 0.92 eV, against a bar of 0.35 and 1.76 for predicting no change", "least_change_taken_as_resolved": "0.95 eV"}, "conduction offset": {"bar": "missed, with a mean error in a change of 0.70 eV, against a bar of 0.35 and 1.42 for predicting no change", "least_change_taken_as_resolved": "0.95 eV"}}}, "known_limit": "Our DFT code often warns that a k-mesh, which is shifted off Γ, lacks the crystal's symmetry. For 107 bulk crystals with that warning, the HSE06 gaps were within 0.1 eV of VASP's. Its effect on the slabs is untested.", "warnings": ["Nothing tests how far the two crystals would react in time, or whether this interface could be grown. Other faces, endings or oxygen contents can give very different values."], "substrate": {"formula": "AgInTe2", "space_group": "I-42d", "lattice_lengths_A": [6.496, 6.496, 12.691], "face": "(110)", "cells_in_the_ending": 1, "outer_planes_before_relaxing": "AgInTe₂, AgInTe₂ at 2.3 Å", "on_the_relaxed_bare_face": "each element's outermost atom lies at a depth of 0.0 Å for Te, 1.2 Å for In and 1.2 Å for Ag", "hse06_gap_eV": 0.8, "r2scan_rvv10_gap_without_spin_orbit_coupling_eV": 0.55, "spin_orbit_coupling_included": true, "bare_ionisation_energy_eV": 5.24, "bare_electron_affinity_eV": 4.44}, "film": {"formula": "Mg2Si", "space_group": "Fm-3m", "lattice_lengths_A": [6.322, 6.322, 6.322], "face": "(110)", "cells_in_the_ending": 1, "outer_planes_before_relaxing": "Mg₂Si, Mg₂Si at 2.2 Å", "on_the_relaxed_bare_face": "each element's outermost atom lies at a depth of 0.0 Å for Si and 0.1 Å for Mg", "note": "The lattice lengths are the unstrained crystal's, and the bare levels the strained film's.", "hse06_gap_eV": 0.54, "r2scan_rvv10_gap_without_spin_orbit_coupling_eV": 0.4, "spin_orbit_coupling_included": false, "bare_ionisation_energy_eV": 4.34, "bare_electron_affinity_eV": 3.8}, "fit": "2 cells of Mg₂Si(110) on 1 of AgInTe₂(110), with [1-12] along [1-11], in 58.3 Å² and 100 atoms; the film is strained by +2.8% and +0.4% in the plane and −0.7% along its normal", "values": {"valence_offset_eV": 0.42, "conduction_offset_eV": 0.16, "work_of_separation_J_per_m2": 1.3, "shortest_distance_across_A": 2.49, "interface_dipole_eV": -0.48, "alignment": "staggered (type II), with the lower conduction edge in AgInTe₂ and the higher valence edge in Mg₂Si"}, "standard_errors": {}, "definitions": {"valence_offset_eV": "The film's valence edge less the substrate's.", "conduction_offset_eV": "The film's conduction edge less the substrate's.", "work_of_separation_J_per_m2": "The energy to part the interface into two relaxed slabs, with the film still strained.", "shortest_distance_across_A": "The shortest distance between an atom of the substrate and one of the film.", "interface_dipole_eV": "How far joining raises the film's levels against the substrate's, from where a common vacuum level puts them."}, "search": ["the learned potential PET-MAD, with D3's dispersion, relaxed 32 placings, and has a work of separation of 1.42 J/m² for this one", "AgInTe₂ ends, before relaxing and in one cell of its face, in AgInTe₂, AgInTe₂ at 2.3 Å", "Mg₂Si ends, before relaxing and in one cell of its face, in Mg₂Si, Mg₂Si at 2.2 Å"], "other_endings": [], "bonding": "shortest distance across 2.49 Å (Si–Ag, the film's atom first); contacts within 1.17 times their covalent radii and 0.7 Å of both atoms' shortest: Si–Ag 1.7 per nm² at 2.49 Å, Si–In 1.7 per nm² at 2.59 Å, Mg–Te 6.9 per nm² at 2.82–3.00 Å, Mg–Ag 3.4 per nm² at 3.01–3.10 Å, Mg–In 1.7 per nm² at 3.29 Å", "structure": {"cell_A": [[7.834, 0.0, 0.0], [-2.446, 7.442, 0.0], [0.0, 0.0, 57.6]], "symbols": "Te Ag In Te Te Ag In Te Te Ag In Te Te Ag In Te Te Ag In Te Te Ag In Te Te Ag In Te Te Ag In Te Te Ag In Te Te Ag In Te Mg Mg Si Mg Mg Si Mg Mg Si Mg Mg Si Mg Mg Si Mg Mg Si Mg Mg Si Mg Mg Si Mg Mg Si Mg Mg Si Mg Mg Si Mg Mg Si Mg Mg Si Mg Mg Si Mg Mg Si Mg Mg Si Mg Mg Si Mg Mg Si Mg Mg Si Mg Mg Si", "substrate_atoms": 40, "positions_from_the_learned_potential_A": [[3.86, 2.85, 7.6], [3.36, 0.16, 8.35], [6.21, 4.16, 8.3], [-1.25, 6.55, 7.1], [2.86, 6.51, 9.93], [-2.17, 7.15, 9.62], [2.59, 3.72, 9.92], [0.02, 2.61, 9.93], [-1.17, 6.5, 12.16], [-1.22, 3.72, 12.18], [3.92, 0.0, 12.18], [3.99, 2.81, 12.19], [0.07, 2.81, 14.45], [2.69, 3.72, 14.47], [0.0, 0.0, 14.47], [2.74, 6.5, 14.49], [3.97, 2.77, 16.75], [3.92, 0.0, 16.77], [-1.22, 3.72, 16.77], [-1.15, 6.53, 16.79], [2.77, 6.53, 19.05], [0.0, 0.0, 19.07], [2.69, 3.72, 19.07], [0.05, 2.77, 19.09], [-1.17, 6.5, 21.34], [-1.22, 3.72, 21.36], [3.92, 0.0, 21.36], [3.99, 2.81, 21.38], [0.07, 2.81, 23.64], [2.69, 3.72, 23.66], [0.0, 0.0, 23.66], [2.74, 6.5, 23.68], [3.93, 2.72, 25.93], [1.39, 7.4, 25.9], [6.52, 3.75, 25.85], [-1.23, 6.54, 26.05], [2.71, 6.5, 28.22], [-2.38, 7.29, 28.52], [2.83, 3.65, 28.32], [0.04, 2.76, 28.2], [2.45, 3.85, 50.37], [0.11, 5.55, 50.37], [-0.07, 2.84, 50.5], [6.5, 3.76, 48.28], [1.2, 1.92, 48.28], [-1.29, 6.56, 48.3], [2.56, 3.78, 46.04], [0.0, 5.63, 46.05], [-0.07, 2.84, 46.05], [6.48, 3.78, 43.82], [1.22, 1.91, 43.82], [-1.29, 6.56, 43.83], [2.56, 3.78, 41.6], [0.0, 5.63, 41.6], [-0.07, 2.84, 41.6], [6.48, 3.78, 39.38], [1.22, 1.91, 39.38], [-1.29, 6.56, 39.38], [2.56, 3.78, 37.16], [0.0, 5.63, 37.16], [-0.07, 2.84, 37.16], [6.46, 3.78, 34.96], [1.22, 1.91, 34.94], [-1.29, 6.56, 35.0], [2.55, 3.8, 32.72], [0.0, 5.63, 32.78], [-0.09, 2.85, 32.73], [6.5, 3.82, 30.47], [1.27, 1.76, 30.67], [-1.25, 6.53, 30.64], [7.59, 0.13, 50.37], [5.25, 1.83, 50.37], [2.62, 6.56, 50.5], [3.8, 0.04, 48.28], [3.9, 5.64, 48.28], [3.85, 2.84, 48.3], [7.7, 0.06, 46.04], [5.14, 1.91, 46.05], [2.63, 6.56, 46.05], [3.78, 0.06, 43.82], [3.92, 5.63, 43.82], [3.85, 2.84, 43.83], [7.7, 0.06, 41.6], [5.14, 1.91, 41.6], [2.63, 6.56, 41.6], [3.78, 0.06, 39.38], [3.92, 5.63, 39.38], [3.85, 2.84, 39.38], [7.7, 0.06, 37.16], [5.14, 1.91, 37.16], [2.63, 6.56, 37.16], [3.77, 0.06, 34.96], [3.91, 5.63, 34.95], [3.84, 2.85, 34.95], [7.72, 0.03, 32.79], [5.16, 1.88, 32.75], [2.62, 6.58, 32.75], [1.31, 7.44, 30.46], [4.04, 5.67, 30.63], [3.86, 2.83, 30.56]], "relaxed_positions_A": [[3.86, 2.85, 7.6], [3.36, 0.16, 8.35], [6.21, 4.16, 8.3], [-1.25, 6.55, 7.1], [2.86, 6.51, 9.93], [-2.17, 7.15, 9.62], [2.59, 3.72, 9.92], [0.02, 2.61, 9.93], [-1.17, 6.5, 12.16], [-1.22, 3.72, 12.18], [3.92, 0.0, 12.18], [3.99, 2.81, 12.19], [0.07, 2.81, 14.45], [2.69, 3.72, 14.47], [0.0, 0.0, 14.47], [2.74, 6.5, 14.49], [3.97, 2.77, 16.75], [3.92, 0.0, 16.77], [-1.22, 3.72, 16.77], [-1.15, 6.53, 16.79], [2.77, 6.53, 19.05], [0.0, 0.0, 19.07], [2.69, 3.72, 19.07], [0.05, 2.77, 19.09], [-1.17, 6.5, 21.34], [-1.22, 3.72, 21.36], [3.92, 0.0, 21.36], [3.99, 2.81, 21.38], [0.07, 2.81, 23.64], [2.69, 3.72, 23.66], [0.0, 0.0, 23.66], [2.74, 6.5, 23.68], [3.92, 2.73, 25.92], [1.38, 7.4, 25.9], [6.5, 3.75, 25.87], [-1.24, 6.54, 26.03], [2.72, 6.51, 28.2], [-2.37, 7.3, 28.57], [2.82, 3.67, 28.34], [0.05, 2.76, 28.16], [2.45, 3.85, 50.41], [0.11, 5.55, 50.41], [-0.07, 2.84, 50.53], [6.5, 3.76, 48.32], [1.21, 1.92, 48.31], [-1.29, 6.56, 48.33], [2.56, 3.77, 46.08], [0.0, 5.63, 46.08], [-0.07, 2.84, 46.08], [6.48, 3.77, 43.86], [1.23, 1.91, 43.86], [-1.29, 6.56, 43.86], [2.56, 3.77, 41.64], [0.0, 5.63, 41.64], [-0.07, 2.84, 41.64], [6.48, 3.77, 39.42], [1.23, 1.91, 39.42], [-1.29, 6.56, 39.42], [2.56, 3.77, 37.2], [0.0, 5.63, 37.2], [-0.07, 2.84, 37.2], [6.47, 3.78, 34.97], [1.22, 1.91, 34.97], [-1.28, 6.56, 35.01], [2.54, 3.81, 32.74], [-0.0, 5.64, 32.79], [-0.09, 2.84, 32.73], [6.51, 3.82, 30.47], [1.29, 1.75, 30.7], [-1.24, 6.53, 30.65], [7.59, 0.13, 50.41], [5.25, 1.83, 50.41], [2.62, 6.56, 50.53], [3.8, 0.04, 48.32], [3.9, 5.64, 48.31], [3.85, 2.84, 48.33], [7.7, 0.05, 46.08], [5.14, 1.91, 46.08], [2.63, 6.56, 46.08], [3.79, 0.05, 43.86], [3.92, 5.63, 43.86], [3.85, 2.84, 43.86], [7.7, 0.05, 41.64], [5.14, 1.91, 41.64], [2.63, 6.56, 41.64], [3.79, 0.05, 39.42], [3.92, 5.63, 39.42], [3.85, 2.84, 39.42], [7.7, 0.05, 37.2], [5.14, 1.91, 37.2], [2.63, 6.56, 37.2], [3.78, 0.06, 34.98], [3.91, 5.63, 34.98], [3.85, 2.84, 34.95], [7.71, 0.03, 32.82], [5.17, 1.88, 32.76], [2.62, 6.58, 32.75], [1.31, 7.43, 30.47], [4.05, 5.66, 30.65], [3.86, 2.83, 30.56]], "largest_force_eV_per_A": 0.032}, "run_times": ["structure search with the learned potential PET-MAD and D3 (100 atoms): 188 s on 16 vCPUs (AMD EPYC).", "r²SCAN+rVV10 potentials and edges of a bulk crystal in our DFT code, 2 runs (3 to 8 atoms): 5 to 6 s each on 16 vCPUs (AMD EPYC).", "HSE06 band edges of a bulk crystal in our DFT code, 2 runs (3 to 8 atoms): 7 to 16 s each on 16 vCPUs (AMD EPYC).", "r²SCAN+rVV10 relaxation of a slab in our DFT code, 3 runs (40 to 100 atoms): 51 to 180 s each on 16 vCPUs (Intel Xeon).", "r²SCAN+rVV10 single point of a slab in our DFT code, 3 runs (40 to 100 atoms): 62 to 198 s each on 16 vCPUs (Intel Xeon)."]}